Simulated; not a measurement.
{"material": "R3m InSe(0001) on P-42₁m BaSe₃(101)", "family": "junctions of semiconductors and insulators", "design": {"substrate": "BaSe3", "film": "InSe R3m", "fit": 1}, "method": "One abrupt interface between two stoichiometric slabs in vacuum, at 0 K, with the film strained to the substrate. Indices are on the axes of each space group's standard setting. Each crystal was relaxed beforehand in r²SCAN+rVV10 in VASP. The learned potential PET-MAD ranked its faces and endings, and with D3 chose the arrangement, and but for magnetic metals and some other magnets set the film's thinning and inner displacements and each slab's far face, which DFT holds as they are. r²SCAN+rVV10 in our DFT code (PAW, 480 eV, dipole correction) relaxed up to 6 Å on each side of the interface, and the same atoms of each slab alone, for up to three pairs of endings. The values are those of the pair with the highest work of separation less the cost of its two cuts, which is the potential's less what the bare slabs gain in DFT. Band edges are those of the unstrained bulk crystals in HSE06, plus any spin–orbit shift from r²SCAN in VASP, lined up by the atoms' potentials in each slab's middle, and followed to the interface along any field there.", "check_against_measurements": {"summary": "The valence offsets were compared with published measurements on 103 pairs, whatever face was measured, and the conduction offsets on 40, many of them derived from measured gaps. They were 0.91 and 0.93 eV off (root mean square). Half of the valence offsets were within 0.38 eV, but 19 missed by over 1 eV, and the worst by 3.9 eV. Sorted afterwards, those with a face that is said to be made neutral by a partly filled plane, or with a warning of a field, did no better than predicting no change, and those with a gap of over 6 eV were about 1.2 eV off. The work and the dipole are unchecked. About a fifth of the library was added after this comparison: most of its magnets, ordered alloys and semimetals, every crystal of over 24 atoms, and those with Pr, Nd or a noble gas.", "properties": {"valence offset": {"bar": "missed, with a mean error in a change of 0.92 eV, against a bar of 0.35 and 1.76 for predicting no change", "least_change_taken_as_resolved": "0.95 eV"}, "conduction offset": {"bar": "missed, with a mean error in a change of 0.70 eV, against a bar of 0.35 and 1.42 for predicting no change", "least_change_taken_as_resolved": "0.95 eV"}}}, "known_limit": "Our DFT code often warns that a k-mesh, which is shifted off Γ, lacks the crystal's symmetry. For 107 bulk crystals with that warning, the HSE06 gaps were within 0.1 eV of VASP's. Its effect on the slabs is untested.", "warnings": ["Nothing tests how far the two crystals would react in time, or whether this interface could be grown. Other faces, endings or oxygen contents can give very different values."], "substrate": {"formula": "BaSe3", "space_group": "P-42_1m", "lattice_lengths_A": [7.308, 7.308, 4.229], "face": "(101)", "cells_in_the_ending": 1, "outer_planes_before_relaxing": "Se, Ba at 0.6 Å, Se₂ at 1.3 Å, Se₂ at 1.8 Å", "on_the_relaxed_bare_face": "each element's outermost atom lies at a depth of 0.0 Å for Se and 0.9 Å for Ba", "hse06_gap_eV": 1.86, "r2scan_rvv10_gap_without_spin_orbit_coupling_eV": 1.33, "spin_orbit_coupling_included": true, "bare_ionisation_energy_eV": 5.14, "bare_electron_affinity_eV": 3.29}, "film": {"formula": "InSe", "space_group": "R3m", "lattice_lengths_A": [4.022, 4.022, 25.297], "face": "(0001)", "cells_in_the_ending": 1, "outer_planes_before_relaxing": "Se, In at 1.3 Å", "on_the_relaxed_bare_face": "each element's outermost atom lies at a depth of 0.0 Å for Se and 1.2 Å for In", "note": "The lattice lengths are the unstrained crystal's, and the bare levels the strained film's.", "hse06_gap_eV": 1.12, "r2scan_rvv10_gap_without_spin_orbit_coupling_eV": 0.8, "spin_orbit_coupling_included": true, "bare_ionisation_energy_eV": 5.76, "bare_electron_affinity_eV": 4.63}, "fit": "4 cells of InSe(0001) on 1 of BaSe₃(101), with [10-10] along [010], in 61.7 Å² and 104 atoms; the film is strained by +5.0% and +4.9% in the plane and −3.7% along its normal", "values": {"valence_offset_eV": -0.33, "conduction_offset_eV": -1.06, "work_of_separation_J_per_m2": 0.29, "shortest_distance_across_A": 3.21, "interface_dipole_eV": 0.28, "alignment": "staggered (type II), with the lower conduction edge in InSe and the higher valence edge in BaSe₃"}, "standard_errors": {}, "definitions": {"valence_offset_eV": "The film's valence edge less the substrate's.", "conduction_offset_eV": "The film's conduction edge less the substrate's.", "work_of_separation_J_per_m2": "The energy to part the interface into two relaxed slabs, with the film still strained.", "shortest_distance_across_A": "The shortest distance between an atom of the substrate and one of the film.", "interface_dipole_eV": "How far joining raises the film's levels against the substrate's, from where a common vacuum level puts them."}, "search": ["the learned potential PET-MAD, with D3's dispersion, relaxed 32 placings, and has a work of separation of 0.30 J/m² for this one", "BaSe₃ ends, before relaxing and in one cell of its face, in Se, Ba at 0.6 Å, Se₂ at 1.3 Å, Se₂ at 1.8 Å", "InSe ends, before relaxing and in one cell of its face, in Se, In at 1.3 Å"], "other_endings": [], "bonding": "shortest distance across 3.21 Å (Se–Se, the film's atom first); contacts within 1.17 times their covalent radii and 0.7 Å of both atoms' shortest: Se–Ba 1.6 per nm² at 3.51 Å", "structure": {"cell_A": [[7.308, 0.0, 0.0], [0.0, 8.443, 0.0], [0.0, 0.0, 64.0]], "symbols": "Se Ba Se Se Se Se Ba Se Se Ba Se Se Se Se Ba Se Se Ba Se Se Se Se Ba Se Se Ba Se Se Se Se Ba Se Se Ba Se Se Se Se Ba Se Se Ba Se Se Se Se Ba Se Se Ba Se Se Se Se Ba Se Se In In Se Se In In Se Se In In Se Se In In Se Se In In Se Se In In Se Se In In Se Se In In Se Se In In Se Se In In Se Se In In Se Se In In Se", "substrate_atoms": 56, "positions_from_the_learned_potential_A": [[5.03, 3.91, 7.6], [3.7, 1.1, 8.55], [0.08, 0.68, 8.95], [2.34, 6.42, 8.98], [5.89, 7.32, 9.32], [3.75, 4.55, 9.48], [7.25, 4.4, 10.07], [1.4, 1.34, 10.82], [5.09, 1.93, 11.37], [3.64, 7.37, 11.97], [7.3, 7.07, 12.62], [2.25, 4.38, 12.73], [5.91, 5.19, 13.05], [3.65, 2.51, 13.18], [0.0, 2.15, 13.8], [1.4, 7.61, 14.45], [5.05, 8.29, 14.98], [3.65, 5.31, 15.63], [0.0, 4.95, 16.26], [2.26, 2.27, 16.38], [5.91, 3.07, 16.71], [3.65, 0.39, 16.84], [0.0, 0.03, 17.46], [1.4, 5.49, 18.11], [5.05, 6.17, 18.64], [3.65, 3.19, 19.29], [0.0, 2.83, 19.92], [2.26, 0.15, 20.04], [5.91, 0.95, 20.37], [3.65, 6.72, 20.5], [0.0, 6.35, 21.12], [1.4, 3.37, 21.77], [5.05, 4.06, 22.3], [3.65, 1.07, 22.95], [0.0, 0.71, 23.58], [2.26, 6.48, 23.7], [5.91, 7.28, 24.03], [3.65, 4.6, 24.16], [0.0, 4.24, 24.78], [1.4, 1.25, 25.43], [5.05, 1.94, 25.96], [3.65, 7.4, 26.61], [0.0, 7.04, 27.24], [2.24, 4.38, 27.37], [5.88, 5.16, 27.65], [3.63, 2.48, 27.79], [7.27, 2.15, 28.46], [1.42, 7.61, 29.06], [5.04, 8.21, 29.66], [3.68, 5.15, 30.32], [0.06, 4.92, 30.83], [2.22, 2.26, 31.03], [5.96, 3.11, 31.47], [3.7, 0.47, 31.49], [0.05, 0.05, 31.99], [1.42, 5.64, 32.64], [0.02, 3.1, 56.4], [1.24, 0.99, 55.24], [1.24, 1.0, 52.44], [3.68, 5.22, 51.28], [1.25, 1.0, 48.27], [2.46, 3.11, 47.11], [2.46, 3.11, 44.32], [1.24, 1.0, 43.16], [2.46, 3.11, 40.15], [3.69, 1.0, 39.02], [0.0, 7.26, 36.25], [2.49, 3.08, 34.96], [0.02, 7.32, 56.4], [1.24, 5.21, 55.24], [1.24, 5.22, 52.44], [3.68, 1.0, 51.28], [1.25, 5.22, 48.27], [2.46, 7.33, 47.11], [2.46, 7.33, 44.32], [1.24, 5.22, 43.16], [2.46, 7.33, 40.15], [3.68, 5.21, 39.0], [0.07, 3.14, 36.15], [2.46, 7.35, 35.1], [3.68, 5.21, 56.4], [4.89, 3.1, 55.24], [4.9, 3.11, 52.44], [0.03, 7.33, 51.28], [4.9, 3.11, 48.27], [6.12, 5.22, 47.11], [6.12, 5.22, 44.32], [4.9, 3.11, 43.16], [6.12, 5.22, 40.15], [0.03, 3.11, 38.97], [3.65, 1.03, 36.23], [6.08, 5.22, 34.97], [3.68, 0.99, 56.4], [4.89, 7.32, 55.24], [4.9, 7.33, 52.44], [0.03, 3.11, 51.28], [4.9, 7.33, 48.27], [6.12, 0.99, 47.11], [6.12, 1.0, 44.32], [4.9, 7.33, 43.16], [6.12, 1.0, 40.15], [0.03, 7.32, 39.03], [3.69, 5.18, 36.19], [6.14, 0.96, 35.08]], "relaxed_positions_A": [[5.03, 3.91, 7.6], [3.7, 1.1, 8.55], [0.08, 0.68, 8.95], [2.34, 6.42, 8.98], [5.89, 7.32, 9.32], [3.75, 4.55, 9.48], [7.25, 4.4, 10.07], [1.4, 1.34, 10.82], [5.09, 1.93, 11.37], [3.64, 7.37, 11.97], [7.3, 7.07, 12.62], [2.25, 4.38, 12.73], [5.91, 5.19, 13.05], [3.65, 2.51, 13.18], [0.0, 2.15, 13.8], [1.4, 7.61, 14.45], [5.05, 8.29, 14.98], [3.65, 5.31, 15.63], [0.0, 4.95, 16.26], [2.26, 2.27, 16.38], [5.91, 3.07, 16.71], [3.65, 0.39, 16.84], [0.0, 0.03, 17.46], [1.4, 5.49, 18.11], [5.05, 6.17, 18.64], [3.65, 3.19, 19.29], [0.0, 2.83, 19.92], [2.26, 0.15, 20.04], [5.91, 0.95, 20.37], [3.65, 6.72, 20.5], [0.0, 6.35, 21.12], [1.4, 3.37, 21.77], [5.05, 4.06, 22.3], [3.65, 1.07, 22.95], [0.0, 0.71, 23.58], [2.26, 6.48, 23.7], [5.91, 7.28, 24.03], [3.65, 4.6, 24.16], [0.0, 4.24, 24.78], [1.4, 1.25, 25.43], [5.05, 1.94, 25.96], [3.65, 7.4, 26.61], [0.0, 7.04, 27.24], [2.26, 4.35, 27.39], [5.9, 5.16, 27.67], [3.65, 2.46, 27.81], [7.29, 2.14, 28.46], [1.42, 7.58, 29.07], [5.03, 8.2, 29.65], [3.66, 5.14, 30.3], [0.04, 4.94, 30.83], [2.26, 2.22, 31.09], [5.96, 3.11, 31.47], [3.7, 0.4, 31.51], [0.05, 0.02, 31.94], [1.4, 5.61, 32.65], [0.02, 3.11, 56.4], [1.24, 1.0, 55.24], [1.25, 1.0, 52.43], [3.68, 5.22, 51.28], [1.25, 1.0, 48.27], [2.46, 3.11, 47.11], [2.46, 3.11, 44.32], [1.25, 1.0, 43.16], [2.46, 3.11, 40.15], [3.69, 1.0, 39.01], [0.02, 7.28, 36.23], [2.49, 3.11, 34.98], [0.02, 7.33, 56.4], [1.24, 5.22, 55.24], [1.25, 5.22, 52.43], [3.68, 1.0, 51.28], [1.25, 5.22, 48.27], [2.46, 7.33, 47.11], [2.46, 7.33, 44.32], [1.25, 5.22, 43.16], [2.46, 7.33, 40.15], [3.67, 5.22, 38.99], [0.07, 3.16, 36.14], [2.47, 7.38, 35.11], [3.68, 5.22, 56.4], [4.9, 3.11, 55.24], [4.9, 3.11, 52.43], [0.03, 7.33, 51.28], [4.9, 3.11, 48.27], [6.12, 5.22, 47.11], [6.12, 5.22, 44.32], [4.9, 3.11, 43.16], [6.12, 5.22, 40.15], [0.03, 3.11, 38.97], [3.67, 1.06, 36.23], [6.09, 5.24, 34.98], [3.68, 1.0, 56.4], [4.9, 7.33, 55.24], [4.9, 7.33, 52.43], [0.03, 3.11, 51.28], [4.9, 7.33, 48.27], [6.12, 1.0, 47.11], [6.12, 1.0, 44.32], [4.9, 7.33, 43.16], [6.12, 1.0, 40.15], [0.02, 7.33, 39.02], [3.7, 5.2, 36.19], [6.14, 0.98, 35.09]], "largest_force_eV_per_A": 0.052}, "run_times": ["structure search with the learned potential PET-MAD and D3 (104 atoms): 121 s on 16 vCPUs (Intel Xeon).", "r²SCAN+rVV10 potentials and edges of a bulk crystal in our DFT code, 2 runs (4 to 8 atoms): 6 to 8 s each on 16 vCPUs (AMD EPYC, Intel Xeon).", "HSE06 band edges of a bulk crystal in our DFT code, 2 runs (4 to 8 atoms): 13 to 23 s each on 16 vCPUs (AMD EPYC).", "r²SCAN+rVV10 relaxation of a slab in our DFT code, 3 runs (48 to 104 atoms): 28 to 364 s each on 16 vCPUs (AMD EPYC, Intel Xeon).", "r²SCAN+rVV10 single point of a slab in our DFT code, 3 runs (48 to 104 atoms): 58 to 491 s each on 16 vCPUs (AMD EPYC, Intel Xeon)."]}